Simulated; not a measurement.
{"what": "One H atom of 5 eV hits bare MgO(100), along the normal, as an ion from a plasma would", "aimed_at": "point 1 of an evenly scattered sequence", "series": "Other records change one of the energy, the projectile, the angle, the aim and the surface.", "method": "Born–Oppenheimer dynamics on r²SCAN forces from plane-wave PAW DFT in VASP, at a cutoff of 400 eV, with the PAW files Mg_pv, O_GW_new and H_GW, the Γ point, Gaussian smearing of 0.08 eV and no dipole correction. Our script moved the atoms by velocity Verlet, with a varying time step. The slab was relaxed in r²SCAN, to forces of 0.03 eV/Å, and starts at rest, with no thermal or zero-point motion. The H arrives as a neutral atom with 5 eV far from the surface, and stands for an ion that has been neutralised on its way in. It starts spin-polarised, and the total spin is free to change. The atoms at the slab's back are on weak springs, with friction and a mass of at least 16 daltons, so that they take up the shock as a deep solid would. Atoms over 4.7 Å to the side of the first contact have a weaker friction, which takes up what would have spread sideways, unless the projectile has touched them or they're off their sites. Spin-polarised states are tried as atoms come loose. They're also tried every 70 steps while a bond is broken. From 188 fs on, up to 32 more trials come every four steps while a recoil of B, C, N, O, S, Se, Mo or W that has been torn from its bonds has no moment, or has come back with a high spin (when a lower one is tried), and up to 20 of them every ten steps while a bond is broken and there's no spin. A torn recoil counts as loose. If a trial's state is lower, and the atom or group that gains the moment is loose, that gets the difference back as motion, having been pulled back by too high a state. Otherwise the difference is lost. Whatever comes clear of the slab is taken out of the cell, and its energy is corrected for the rest of its way by calculating it and the slab apart. The run ends 60 fs after the last atom had 1 eV or was on its way out, or at a limit of time or steps. It goes on for up to 510 fs after the hardest collision while a halogen, or a projectile heavier than He, is driven in and most of the energy is potential, since it may then rebound. If a bond has changed, an atom other than H is over 2 Å from its place, or the slab has gained or lost an atom, it's then relaxed with its back held, which is a sudden quench.", "surface": "The slab was cut from the bulk crystal, with 3 planes, of which the lowest is held. Its back is bare and relaxed. For this impact it was thickened by 6.2 Å of its crystal. The cell is Mg₉₆O₉₆, over 141 Å², and 10.5 Å thick. Here only 32 atoms count as its back, and the rest are free.", "known_errors": "This is one trajectory, and no yield or mean. The first collision changes smoothly with the aim and the energy, but what leaves and what damage stays can change wholly with a shift of a few tenths of an Å, as a real surface's vibrations would bring. The surface is undamaged, where one under a plasma is soon disordered. The electrons stay in their ground state, so an ion's neutralisation energy and any heating of the electrons are left out. Along the part of its path that lies no more than 1 Å outside the slab, Lindhard and Scharff's formula puts the projectile's loss to them at 1.1 eV (22% of its energy), which is only a rough guide for so slow an atom, and ignores the slab's gap, which should lessen it. The usual cells' sizes and frictions were tested with the learned potential NEP89 and a ZBL repulsion, on 780 impacts of Ar at 25 to 75 eV on 13 surfaces, against cells of about 800 to 1,500 atoms, which for the amorphous ones were wider but no deeper. The projectile's fate was the same in 97%, and the energy that it kept differed by a mean 0.4% of the impact's. Where either cell lost an atom off its top, both lost as many in about 70%. The counts of broken bonds differed by 28% of their mean. This sort of impact hasn't been checked against measurements.", "doubts": ["Some of these results are doubtful; see the notes after them."], "depths": "Depths count down from the host's top, which is the highest atom of its own elements in the slab at rest, outside any loose molecule, and are negative above that. Bonds are judged by distance.", "first_atoms_near_the_line_of_flight_in_r²SCAN": [{"atom": "O", "depth_Å": 0.0, "off_the_line_by_Å": 1.09, "bonded_to": "5 Mg", "its_shortest_bond_Å": 2.08, "Bader_charge_e": -1.73}, {"atom": "Mg", "depth_Å": 0.04, "off_the_line_by_Å": 1.11, "bonded_to": "5 O", "its_shortest_bond_Å": 2.06, "Bader_charge_e": 1.73}, {"atom": "Mg", "depth_Å": 2.1, "off_the_line_by_Å": 1.08, "bonded_to": "6 O", "its_shortest_bond_Å": 2.09, "Bader_charge_e": 1.73}, {"atom": "O", "depth_Å": 2.11, "off_the_line_by_Å": 1.11, "bonded_to": "6 Mg", "its_shortest_bond_Å": 2.06, "Bader_charge_e": -1.73}], "outcome_in_r²SCAN": "The H stays, and once relaxed lies 1.2 Å beneath the host's top, bonded to 1 Mg and 1 O (0.99 to 2.06 Å). Nothing leaves within 222 fs. Once relaxed, atoms of the slab that have moved by over 1 Å: none. The furthest move is 0.87 Å. Bonds between its remaining atoms that are broken: 1 Mg–O. New ones: none.", "the_trajectory_in_r²SCAN": {"fs": 222, "steps": 290, "the_projectile's_greatest_depth_Å": 1.67, "its_closest_approaches_Å": {"Mg": 1.34, "O": 0.78}, "greatest_kinetic_energy_of_one_of_the_slab's_atoms_eV": {"Mg": {"in_the_trajectory": 0.65, "from_a_head-on_collision_of_two_free_atoms": 0.76}, "O": {"in_the_trajectory": 0.4, "from_a_head-on_collision_of_two_free_atoms": 1.12}}, "where_the_energy_is_at_the_end_eV": {"the_motion_of_all_that_left": 0.0, "the_motion_of_all_that_stayed": 2.13, "potential_energy": 2.55, "taken_up_by_friction": 0.89, "lost_by_the_total's_error": -0.57}, "some_steps": {"columns": ["fs", "the projectile's depth, Å", "its kinetic energy, eV", "its nearest atom, Å", "the slab's kinetic energy, eV", "the potential energy, eV"], "rows": [[0.3, -3.11, 5.05, "O 3.29", 0.0, -0.05], [2.3, -2.48, 5.13, "O 2.71", 0.0, -0.13], [4.3, -1.85, 5.21, "O 2.14", 0.0, -0.21], [6.3, -1.22, 4.83, "O 1.62", 0.0, 0.16], [8.6, -0.61, 3.01, "O 1.17", 0.04, 1.95], [11.4, -0.12, 1.45, "O 0.78", 0.4, 3.2], [11.9, -0.08, 1.69, "O 0.81", 0.54, 2.78], [15.4, 0.2, 0.82, "Mg 1.34", 0.97, 3.25], [55.2, 1.62, 0.39, "O 0.90", 1.84, 2.76], [106.2, 1.16, 0.33, "O 0.92", 1.94, 2.6], [156.6, 1.13, 0.12, "O 0.89", 1.9, 2.74], [217.4, 1.24, 0.3, "O 0.89", 2.09, 2.29]]}}, "the_hardest_collision": {"about": "The step with the greatest force on the projectile, before anything had left. Its potential energy counts from the slab at rest and the projectile far away, and is a single point in each method on r²SCAN's structures.", "fs": 11.4, "depth_Å": -0.12, "nearest_atom": "O", "distance_Å": 0.78, "r²SCAN_force_eV_per_Å": 16.5, "the_projectile's_kinetic_energy_eV": 1.45, "potential_energy_eV": {"r²SCAN": 3.2, "r²SCAN+rVV10": 3.12, "PBEsol": 3.0, "RPBE": 3.39}, "the_methods'_spread": "0.39 eV, which is 8% of the impact's energy"}, "afterwards": {"about": "The slab was relaxed in r²SCAN to forces of 0.07 eV/Å, which can leave a few tenths of an eV of strain. The lasting energy is that of this slab over the untouched slab's and the free projectile's. The other methods' are single points on r²SCAN's structures.", "lasting_energy_eV (negative is downhill)": {"r²SCAN": 0.39, "r²SCAN+rVV10": 0.42, "PBEsol": 0.36, "RPBE": -0.52}, "methods_on_its_sign": "they disagree", "net_moment_before_and_after_μB": [0.0, 1.0], "the_projectile's_place": "-0.77 -1.25 -1.19"}, "starting_structure": {"about": "36 atoms at and beneath the first contact, relaxed in r²SCAN. All places are in Cartesian Å, with x and y from the aim, and z from the host's top. The line of flight crosses x = y = 0 at z = 2.00.", "cell": [[11.866, 0.0, 0.0], [0.0, 11.866, 0.0], [0.0, 0.0, 24.5]], "r²SCAN_gap_on_these_k-points_eV": 4.3, "atoms": ["O 0.96 0.52 0.00", "O -2.01 0.52 0.00", "O 0.96 -2.45 0.00", "O -2.01 -2.45 0.00", "O 0.96 3.48 0.00", "O 3.92 0.52 0.00", "O -2.01 3.48 0.00", "O 3.92 -2.45 0.00", "Mg -0.54 -0.98 -0.04", "Mg -0.54 1.99 -0.04", "Mg 2.43 -0.98 -0.04", "Mg 2.43 1.99 -0.04", "Mg -3.50 -0.98 -0.04", "Mg -0.54 -3.94 -0.04", "Mg -3.50 1.99 -0.04", "Mg 2.43 -3.94 -0.04", "Mg 0.95 0.51 -2.10", "Mg -2.02 0.51 -2.10", "Mg 0.95 -2.46 -2.10", "Mg -2.02 -2.46 -2.10", "Mg 0.95 3.48 -2.10", "Mg 3.92 0.51 -2.10", "Mg -2.02 3.48 -2.10", "O -0.53 -0.97 -2.11", "O -0.53 2.00 -2.11", "O 2.44 -0.97 -2.11", "O 2.44 2.00 -2.11", "O -3.50 -0.97 -2.11", "O -0.53 -3.94 -2.11", "O -3.50 2.00 -2.11", "O 0.96 0.52 -4.19", "Mg -0.53 -0.97 -4.20", "O -2.01 0.52 -4.19", "Mg -0.53 1.99 -4.20", "Mg 2.43 -0.97 -4.20", "O 0.96 -2.45 -4.19"]}, "notes_on_the_results": {"doubts": ["The total energy rose by up to 0.57 eV (11% of the impact's energy)."]}, "run_times": ["r²SCAN relaxation in VASP (192 atoms): 1,976 s on 32 vCPUs (AMD EPYC).", "single points of a free atom or molecule in VASP, in several spin states (r²SCAN) (1 atoms): 30 s on 16 vCPUs (AMD EPYC).", "a leg of a r²SCAN trajectory in VASP, 7 runs (193 atoms): 3,502 to 7,495 s each on 32 vCPUs (AMD EPYC, Intel Xeon).", "single points in VASP (r²SCAN, r²SCAN+rVV10, PBEsol, RPBE), 3 runs (192 to 193 atoms): 692 to 1,736 s each on 32 vCPUs (AMD EPYC).", "single points of a free atom or molecule in VASP, in several spin states (r²SCAN, r²SCAN+rVV10, PBEsol, RPBE) (1 atoms): 65 s on 16 vCPUs (AMD EPYC).", "r²SCAN relaxation in VASP, after an impact (193 atoms): 11,447 s on 32 vCPUs (AMD EPYC).", "r²SCAN single point in VASP, with Bader's charges by critic2 (192 atoms): 339 s on 32 vCPUs (AMD EPYC)."]}